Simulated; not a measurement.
{"series": "Adsorption of EtOH on bare TiO₂ and SrTiO₃", "what_changes": "the form and face", "about": "These values are gathered from the members' own records, and the series may have further members that aren't given here. A pair of members is compared in the methods that have both. The methods disagree on it if two put it in opposite orders, each by more than any stated margin, and it's otherwise too close to tell if one is within that margin. Signs are counted likewise. A percentage is null where the mean size is within the margin. Agreement between methods doesn't show that they're right.", "quantities": [{"quantity": "adsorption energy, in eV", "methods_and_checks": ["Plane-wave PAW DFT, with one adsorbate in a periodic slab's cell. A learned potential proposed the poses, r²SCAN+rVV10 relaxed the best, and the other functionals took its lowest structure, which they relaxed again on metals and left as it was elsewhere, so another form may be lower in them. Each value is for the lowest structure found in which the adsorbate stays whole, counted from the clean slab and the free adsorbate, and is negative for binding. A member that reacted in every start, or in effect in its lowest structure, is missing. Reactions weren't searched for and no barrier was calculated, so a member with no remark on a lower product may be only metastable too. Members can also differ in their cell, as each one's coverage shows, and unlike surfaces in their slab's thickness and in how fully they're ended."], "members": [{"member": "bare rutile TiO₂(110)", "note": "0.9 per nm²; O bonded to the surface's Ti at 2.14 Å, hydrogen-bonded", "r²SCAN+rVV10": -1.47, "rev-vdW-DF2": -1.28, "RPBE-D3": -1.19, "HSE06-D3": -1.46, "ωB97M-V": -1.5}, {"member": "bare anatase TiO₂(101)", "note": "0.9 per nm²; O bonded to the surface's Ti at 2.21 Å", "r²SCAN+rVV10": -1.23, "rev-vdW-DF2": -1.06, "RPBE-D3": -1.02, "HSE06-D3": -1.18, "ωB97M-V": -1.23}, {"member": "bare anatase TiO₂(001)", "note": "0.8 per nm²; O bonded to the surface's Ti at 2.10 Å, with 1 Ti–O bond of the slab opened; counted from a metastable form of the clean slab; the search also met a lower product of a reaction, at -2.40 eV in r²SCAN+rVV10", "r²SCAN+rVV10": -1.19, "rev-vdW-DF2": -1.02, "RPBE-D3": -1.04, "HSE06-D3": -1.29, "ωB97M-V": -1.26}, {"member": "bare tetragonal SrTiO₃(001), TiO₂-ended", "note": "0.8 per nm²; O bonded to the surface's Ti at 2.15 Å, hydrogen-bonded", "r²SCAN+rVV10": -1.23, "rev-vdW-DF2": -1.07, "RPBE-D3": -1.01, "HSE06-D3": -1.27, "ωB97M-V": -1.27}], "agreement": {"margin": 0.05, "all methods": {"on_each_member's_sign": {"agree": 4, "disagree": 0}, "on_each_pair's_order": {"agree": 3, "disagree": 0, "too_close_to_tell": 3}}, "rev-vdW-DF2 against r²SCAN+rVV10": {"on_each_member's_sign": {"agree": 4, "disagree": 0}, "on_each_pair's_order": {"agree": 3, "disagree": 0, "too_close_to_tell": 3}, "mean_difference": 0.172, "mean_absolute_difference_as_percent_of_the_mean_size": 13.5, "mean_absolute_difference_in_changes_between_members_as_percent_of_their_mean_size": 10.7}, "RPBE-D3 against r²SCAN+rVV10": {"on_each_member's_sign": {"agree": 4, "disagree": 0}, "on_each_pair's_order": {"agree": 3, "disagree": 0, "too_close_to_tell": 3}, "mean_difference": 0.215, "mean_absolute_difference_as_percent_of_the_mean_size": 16.8, "mean_absolute_difference_in_changes_between_members_as_percent_of_their_mean_size": 47.6}, "HSE06-D3 against r²SCAN+rVV10": {"on_each_member's_sign": {"agree": 4, "disagree": 0}, "on_each_pair's_order": {"agree": 3, "disagree": 0, "too_close_to_tell": 3}, "mean_difference": -0.02, "mean_absolute_difference_as_percent_of_the_mean_size": 3.9, "mean_absolute_difference_in_changes_between_members_as_percent_of_their_mean_size": 59.5}, "ωB97M-V against r²SCAN+rVV10": {"on_each_member's_sign": {"agree": 4, "disagree": 0}, "on_each_pair's_order": {"agree": 3, "disagree": 0, "too_close_to_tell": 3}, "mean_difference": -0.035, "mean_absolute_difference_as_percent_of_the_mean_size": 2.7, "mean_absolute_difference_in_changes_between_members_as_percent_of_their_mean_size": 26.2}}}]}